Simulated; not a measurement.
{"formula": "Cs2LiInBr6", "space_group": "R-3m", "property": "band gap", "method": {"name": "HSE06, without phonons or spin–orbit coupling, but for the values that name the coupling", "program": "dft", "known_error": "In our tests on 31 oxides and halides of Zn, Cd, Ga, In, Ge, Sn or Sb, HSE06's gap was nearly always narrower than the measured one, by 0.55 eV on average."}, "structure": {"cell": {"a": 7.628, "c": 38.1}, "sites": [["Cs", "6c", 0, 0, 0.1249], ["Cs", "6c", 0, 0, 0.2921], ["Li", "6c", 0, 0, 0.4149], ["In", "3a", 0, 0, 0], ["In", "3b", 0, 0, 0.5], ["Br", "18h", 0.1637, 0.8363, 0.4584], ["Br", "18h", 0.1649, 0.8351, 0.0407]], "relaxed_in": "r²SCAN+rVV10", "starting_structure": "a guess, made by putting other elements into another crystal's structure, and relaxing or resizing it with learned potentials"}, "values": {"band_gap_eV": 3.42, "gap_type": "direct", "valence_top_at": "Γ", "conduction_bottom_at": "Γ", "least_direct_gap_eV": 3.42, "band_gap_with_spin_orbit_eV": 3.36}, "ground_state": {"method": "r²SCAN+rVV10", "program": "dft", "energy_above_hull_meV_per_atom": 6, "band_gap_eV": 2.77, "magnetic_order": "none"}, "notes_on_the_results": {"notes": ["The gap with spin–orbit coupling is HSE06's, less the 0.06 eV that the coupling takes from the gap in r²SCAN on this structure.", "The remaining notes are on the crystal's structure and ground state.", "The crystal lies 6 meV per atom above another structure of this formula, one from our own calculations in space group P-3m1."]}, "run_times": {"this_property": ["HSE06 single point with band energies (20 atoms, 25 k-points, bands at 3 k-points): 70 s on 16 vCPUs (Intel Xeon).", "r²SCAN single point, 2 runs (20 atoms): 15 s (25 k-points) and 23 s (64 k-points) on 4 vCPUs (Intel Xeon).", "r²SCAN single point with band energies (20 atoms, 25 k-points, bands at 26 k-points): 10 s on 16 vCPUs (Intel Xeon).", "r²SCAN single point with band energies (20 atoms, 25 k-points, bands at 3 k-points): 15 s on 4 vCPUs (Intel Xeon).", "r²SCAN+SOC single point with band energies (20 atoms, 25 k-points, with a search for the band edges over many further k-points): 27 s on 16 vCPUs (Intel Xeon).", "Together these used 32 vCPU-minutes.", "Of these, the runs added for a study of the band edges with spin–orbit coupling (methods run: r²SCAN, r²SCAN+SOC) used 13 vCPU-minutes.", "A calculation may also rest on runs that weren't added for it."]}}